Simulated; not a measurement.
{"formula": "Sr2ThH8", "space_group": "Immm", "property": "phonon spectrum", "method": {"name": "harmonic phonons by finite displacements in r²SCAN", "program": "The DFT code for the forces and phonopy 4.13 for the interpolation, with our own scripts for the force constants and sums", "known_error": "In our tests of r²SCAN on insulators without moments, the highest optical frequency at Γ, without any longitudinal shift, was typically 1.3% from the measured one (91 crystals) and the entropy at 298 K 1.2% (62), with nine in ten within about 6 and 4%, but one soft polar mode was 30% too low."}, "notes": ["The force constants are from frozen waves at 12 distinct wavevectors, on a superlattice that is at least 14 Å across.", "The LO–TO splitting is from Born charges and ε∞ found by perturbation theory with r²SCAN.", "The sums over the modes are given whether or not the crystal survives to each temperature, and leave out anharmonicity and thermal expansion.", "An instability between the calculated wavevectors could be missed, as could a weak one to a uniform strain.", "The Debye temperature is that of a Debye spectrum with the same mean frequency, and can lie far from the usual one, which rests on the sound waves.", "The dispersion's lines are in the reciprocal axes of the conventional cell, and run from Γ up to the wave that doubles the primitive cell. At ζ = 0 the longitudinal modes have their shift for that direction.", "Wavevectors q are in the reciprocal axes of the conventional cell.", "The vibrations are calculated without spin–orbit coupling, which can shift them with such heavy atoms.", "The remaining notes are on the crystal's structure and ground state.", "The gap in r²SCAN is typically 20 to 30% too narrow, by our tests."], "values": {"has_imaginary_modes": false, "highest_frequency_cm-1": 1320, "optical_frequencies_at_gamma_cm-1": [95, 108, 116, 131, 138, 148, 490, 540, 622, 645, 649, 677, 702, 733, 747, 802, 828, 888, 903, 974, 992, 1008, 1012, 1012, 1013, 1022, 1025, 1143, 1149, 1299], "frequencies_at_zone_boundary_cm-1": {"q = (0, 0, 1)": [41, 76, 81, 83, 107, 112, 115, 140, 143, 524, 534, 626, 635, 647, 682, 724, 729, 768, 799, 885, 930, 971, 972, 990, 1003, 1006, 1019, 1026, 1026, 1037, 1135, 1222, 1320], "q = (0, 1/2, 1/2)": [64, 67, 89, 91, 101, 104, 109, 150, 157, 517, 550, 571, 616, 660, 721, 731, 736, 800, 817, 840, 853, 985, 987, 988, 988, 997, 1000, 1024, 1034, 1042, 1192, 1237, 1293], "q = (1/2, 1/2, 0)": [83, 85, 103, 103, 116, 124, 148, 171, 178, 491, 561, 576, 629, 640, 654, 665, 759, 842, 848, 866, 920, 952, 955, 960, 971, 1010, 1024, 1052, 1077, 1082, 1102, 1167, 1262], "q = (1/2, 0, 1/2)": [93, 94, 94, 100, 113, 114, 150, 167, 170, 529, 550, 575, 624, 649, 669, 672, 697, 775, 862, 903, 928, 933, 945, 958, 998, 1004, 1039, 1055, 1066, 1081, 1122, 1165, 1261]}, "dispersion_cm-1": {"(ζ, 0, 0)": {"ζ = 0": [0, 0, 0, 101, 109, 116, 131, 137, 147, 490, 622, 645, 649, 675, 702, 733, 747, 802, 828, 888, 903, 954, 974, 992, 1008, 1012, 1012, 1022, 1025, 1101, 1143, 1149, 1299], "ζ = 1/2": [85, 93, 93, 110, 112, 114, 150, 167, 169, 530, 547, 574, 636, 645, 655, 676, 702, 773, 865, 903, 925, 935, 945, 956, 998, 1001, 1048, 1048, 1061, 1095, 1115, 1165, 1261], "ζ = 1": [41, 76, 81, 83, 107, 112, 115, 140, 143, 524, 534, 626, 635, 647, 682, 724, 729, 768, 799, 885, 930, 971, 972, 990, 1003, 1006, 1019, 1026, 1026, 1037, 1135, 1222, 1320]}, "(0, ζ, 0)": {"ζ = 0": [0, 0, 0, 95, 109, 131, 137, 138, 147, 490, 540, 622, 649, 677, 689, 733, 747, 770, 802, 828, 888, 916, 974, 992, 1008, 1012, 1013, 1022, 1025, 1143, 1149, 1221, 1299], "ζ = 1/2": [64, 78, 79, 89, 101, 104, 110, 148, 160, 517, 558, 558, 620, 660, 730, 736, 750, 782, 817, 832, 860, 985, 985, 987, 991, 997, 999, 1026, 1035, 1042, 1193, 1239, 1292], "ζ = 1": [41, 76, 81, 83, 107, 112, 115, 140, 143, 524, 534, 626, 635, 647, 682, 724, 729, 768, 799, 885, 930, 971, 972, 990, 1003, 1006, 1019, 1026, 1026, 1037, 1135, 1222, 1320]}, "(0, 0, ζ)": {"ζ = 0": [0, 0, 0, 95, 109, 116, 131, 137, 161, 490, 540, 622, 645, 677, 695, 702, 733, 802, 828, 888, 903, 952, 974, 1005, 1008, 1012, 1012, 1013, 1022, 1025, 1143, 1245, 1299], "ζ = 1/2": [27, 43, 67, 89, 105, 111, 125, 136, 157, 506, 537, 618, 646, 672, 679, 711, 731, 797, 800, 887, 920, 960, 972, 999, 1005, 1008, 1017, 1018, 1024, 1032, 1139, 1232, 1311], "ζ = 1": [41, 76, 81, 83, 107, 112, 115, 140, 143, 524, 534, 626, 635, 647, 682, 724, 729, 768, 799, 885, 930, 971, 972, 990, 1003, 1006, 1019, 1026, 1026, 1037, 1135, 1222, 1320]}}, "density_of_states": {"bin_width_cm-1": 100, "percent_of_modes": [11, 17, 0, 0, 0, 8, 9, 9, 8, 14, 15, 5, 4, 0]}, "mean_frequency_cm-1": 672, "mean_frequency_by_element_cm-1": {"Sr": 123, "Th": 108, "H": 880}, "debye_temperature_of_the_mean_frequency_K": 1289, "widest_gap_cm-1": 309, "branch_groups": [{"branches": 9, "range_cm-1": [0, 178], "kinetic_energy_percent": {"Sr": 66, "Th": 33}}, {"branches": 23, "range_cm-1": [487, 1250], "kinetic_energy_percent": {"H": 100}}, {"branches": 1, "range_cm-1": [1261, 1320], "kinetic_energy_percent": {"H": 100}}], "zero_point_energy_meV_per_atom": 125.0, "vibrational_free_energy_meV_per_atom": {"50 K": 125, "100 K": 123, "200 K": 116, "298 K": 104, "600 K": 45, "1000 K": -80}, "vibrational_entropy_J_per_K_mol_atoms": {"50 K": 1.5, "100 K": 4.6, "200 K": 9.3, "298 K": 13.3, "600 K": 24.3, "1000 K": 35.1}, "isochoric_heat_capacity_J_per_K_mol_atoms": {"50 K": 3.2, "100 K": 5.5, "200 K": 8.3, "298 K": 11.9, "600 K": 19.4, "1000 K": 22.6}, "isochoric_specific_heat_at_298_K_J_per_g_K": 0.316, "mean_on_site_force_constant_N_per_m": {"Sr": 100, "Th": 243, "H": 49}, "rms_displacement_along_one_axis_at_298_K_Å": {"Sr": 0.091, "Th": 0.069, "H": 0.157}, "rms_displacement_along_one_axis_at_0_K_Å": {"Sr": 0.042, "Th": 0.029, "H": 0.144}, "rms_displacement_by_axis_at_298_K_Å": {"Sr": {"a": 0.082, "b": 0.097, "c": 0.092}, "Th": {"a": 0.072, "b": 0.069, "c": 0.068}, "H": {"a": 0.156, "b": 0.158, "c": 0.159}}}, "structure": {"cell": {"a": 3.786, "b": 5.958, "c": 11.697}, "sites": [["Sr", "4i", 0, 0, 0.3221], ["Th", "2a", 0, 0, 0], ["H", "4h", 0, 0.2428, 0.5], ["H", "4j", 0.5, 0, 0.1379], ["H", "8l", 0, 0.2555, 0.148]], "relaxed_in": "r²SCAN", "starting_structure": "a guess, made by putting other elements into another crystal's structure, and relaxing or resizing it with learned potentials"}, "ground_state": {"method": "r²SCAN", "program": "dft", "energy_above_hull_meV_per_atom": 0, "magnetic_order": "none"}, "notes_on_the_results": {"notes": ["The optical frequencies at Γ are without the shift of the longitudinal modes, which takes none above the highest.", "The zone's boundary is listed only where a wave doubles the cell. The softest mode there has 77% of its kinetic energy on Th and 22% on Sr, and moves the atoms mostly along a. Th moves furthest."]}, "run_times": {"this_property": ["r²SCAN single point (11 atoms, 256 k-points): 16 s on 4 vCPUs (Intel Xeon).", "r²SCAN single point, 108 runs: from 5 s (11 atoms, 256 k-points) to 58 s (44 atoms, 64 k-points) on 16 vCPUs, summing to 40 min.", "r²SCAN DFPT permittivity and Born charges with their ground state (11 atoms, 120 k-points, further k-points of its own for the field's response): 6 s on 16 vCPUs (AMD EPYC).", "phonopy, phonon spectrum and thermal properties from given force constants (11 atoms): 5 s on 4 vCPUs (AMD EPYC).", "phonopy, phonon density of states from given force constants (11 atoms): 3 s on 4 vCPUs (AMD EPYC).", "phonopy, phonon dispersion from given force constants (11 atoms): 2 s on 4 vCPUs (AMD EPYC).", "Together these used 11 vCPU-hours."]}}